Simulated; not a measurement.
{"formula": "Hf5Te8", "space_group": "C2/m", "property": "orbital make-up of the electronic states", "method": {"name": "r²SCAN+rVV10, with Löwdin's projections of the states", "program": "our DFT code", "known_error": "In our tests on 61 crystals, our DFT code and VASP agreed within 0.05 eV on a centre and 1 point on a share nine times in ten, but another choice of orbitals often changes a share by 10 to 60% of itself, and typically moves a centre by 0.1 eV, or by 0.3 for an early metal's d and 0.7 for a metal's p."}, "notes": ["Our DFT code projects the states on free atoms' orbitals, made orthogonal by Löwdin's method, and our own script averages over energy, so counts and shares are approximate.", "A shell's centre is the mean energy of the middle 80% of its filled states, over all its element's atoms, and its marks are the means around their 10% and 90% points. Its count includes its share of the bonds, so a formally empty shell has one too.", "Energies are from the Fermi level, and states are counted down to −17 eV. A shell may have gaps between its marks, so its centre is a mean and needn't be a level. Weight in a distant band can pull a mark far out, and the centre too.", "Densities of states are of both spins, and are converged to about 5%, except beside narrow peaks and in dips. Those at the Fermi level are averaged over about 0.1 eV, so beside a steep edge they take in its tail.", "The rest of the states lies in shells that aren't named, such as most elements' outer s, or in no orbital, as between the atoms. Most metals' empty p shells aren't projected on, so their neighbours' counts and shares take in part of that weight.", "These states are calculated without spin–orbit coupling, which would split Hf 5d and Te 5p."], "values": {"filled_shells": {"Hf 5d": {"electrons_per_atom": 3.0, "centre_eV": null, "lower_mark_eV": null, "upper_mark_eV": -0.5}, "Te 5s": {"electrons_per_atom": 1.7, "centre_eV": -12.08, "lower_mark_eV": -12.9, "upper_mark_eV": -9.3}, "Te 5p": {"electrons_per_atom": 4.4, "centre_eV": -3.72, "lower_mark_eV": -5.6, "upper_mark_eV": -2.1}}, "states_at_the_fermi_level_per_eV_per_atom": 0.4, "mean_states_per_eV_per_atom_in_ranges_from_the_fermi_level": {"−1.5 to 0 eV": 0.24, "−0.3 to 0 eV": 0.32, "0 to 0.3 eV": 0.55, "0 to 1.5 eV": 0.69}, "shares_at_the_fermi_level_percent": {"Hf 5d": 81, "Te 5p": 13, "Te 5s": 1, "the rest": 5}, "states_at_the_fermi_level_per_eV_per_atom_of_its_element": {"Hf 5d": 0.84, "Te 5s": 0.005, "Te 5p": 0.086}}, "structure": {"cell": {"a": 13.221, "b": 8.03, "c": 9.539, "beta": 133.43}, "sites": [["Hf", "2a", 0, 0, 0], ["Hf", "4h", 0, 0.2717, 0.5], ["Hf", "4i", 0.2521, 0, 0.0163], ["Te", "4i", 0.0444, 0, 0.3404], ["Te", "4i", 0.4496, 0, 0.6712], ["Te", "8j", 0.2039, 0.2605, 0.1727]], "relaxed_in": "r²SCAN+rVV10", "starting_structure": "a guess, made by putting other elements into another crystal's structure, and relaxing or resizing it with learned potentials"}, "ground_state": {"method": "r²SCAN+rVV10", "program": "our DFT code", "energy_above_hull_meV_per_atom": 0, "magnetic_order": "none"}, "notes_on_the_results": {"notes": ["Part of Hf 5d lies far down, among the s bands, which pull its lower mark down to −8.8 eV, and can pull its centre too, which comes out at −3.26 eV, so neither is given as a value.", "Within 1.5 eV of the Fermi level the density of states, per eV and atom and averaged over about 0.1 eV, is highest (1.01) at +1.05 eV. Within 1.5 eV of the Fermi level it is lowest (0.083) at −1.20 eV."]}, "run_times": {"this_property": ["Our DFT code, r²SCAN+rVV10 single point with density of states (13 atoms, 6×6×6 k-mesh, 11×11×11 k-mesh for the density of states): 1.9 min on 16 vCPUs (AMD EPYC)."]}}